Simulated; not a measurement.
{"formula": "La3Gd5O12", "space_group": "I2_12_12_1", "property": "band gap", "method": {"name": "HSE06, without phonons or spin–orbit coupling", "program": "dft"}, "notes": ["The least direct gap is taken within one spin.", "HSE06's band edges were sought on its k-mesh, at points where the ground state's bands lie at or near their edges, and where its own levels pointed to a narrower gap. So a place that symmetry doesn't fix is usually taken from those bands, and is only rough.", "HSE06 with spin–orbit coupling isn't set up here for magnets.", "Coordinates of k are in the reciprocal axes of the conventional cell.", "The remaining notes are on the crystal's structure and ground state.", "r²SCAN can choose the wrong magnetic order, or give one to a crystal that really has none."], "caution": "The crystal's structure or ground state is in some doubt; see the notes after the results.", "values": {"band_gap_eV": 5.15, "gap_type": "between opposite spins", "valence_top_at": "near k = (0.44, 0, 0)", "conduction_bottom_at": "Γ", "least_direct_gap_eV": 5.22, "least_direct_gap_at": "Γ", "band_gap_with_spin_orbit_eV": null}, "structure": {"cell": {"a": 11.013, "b": 11.004, "c": 11.021}, "sites": [["La", "4a", 0.0259, 0, 0.25], ["La", "8d", 0.2456, 0.248, 0.747], ["Gd", "4a", 0.5291, 0, 0.25], ["Gd", "4b", 0.25, 0.0315, 0], ["Gd", "4b", 0.25, 0.5278, 0], ["Gd", "4c", 0, 0.25, 0.4737], ["Gd", "4c", 0, 0.25, 0.9696], ["O", "8d", 0.1031, 0.355, 0.6204], ["O", "8d", 0.1104, 0.1524, 0.1169], ["O", "8d", 0.1187, 0.1044, 0.8536], ["O", "8d", 0.1246, 0.3897, 0.3583], ["O", "8d", 0.1464, 0.1199, 0.3989], ["O", "8d", 0.1462, 0.3803, 0.8935]], "relaxed_in": "r²SCAN", "starting_structure": "a guess, made by putting other elements into another crystal's structure, and relaxing or resizing it with learned potentials"}, "ground_state": {"method": "r²SCAN", "program": "dft", "energy_above_hull_meV_per_atom": 14, "band_gap_eV": 4.03, "magnetic_order": "ferrimagnetic", "kind_of_order_is_decided_in_this_method": false}, "notes_on_the_results": {"notes": ["The valence top is in the majority spin, and the conduction bottom in the other.", "At their nearest, the two edges' k-points lie 0.25 Å⁻¹ apart.", "The remaining notes are on the crystal's structure and ground state.", "The magnetic order is undecided, since the lowest states are too close to rank with confidence.", "The gap depends on the order: in r²SCAN and on the same k-points, another state, with opposed spins and no net moment, has a gap that is 0.05 eV wider."], "on_the_method": {"known_error": "In our tests on crystals other than halides to which it gave 4 to 6 eV, HSE06 missed 14 measured band gaps by 0.4 eV on average, nearly always too narrow, and 28 edges of absorption by as much, either way."}}, "run_times": {"this_property": ["HSE06 single point with band energies (40 atoms, 2×2×2 k-mesh, bands at 3 k-points, spin-polarised): 77 s on 32 vCPUs (AMD EPYC)."]}}